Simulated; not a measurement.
{"property": "nucleation of a metal on a surface: a small cluster, flat against heaped", "metal": "Mo", "atoms": 4, "substrate": "TiN(111), with a full layer of F in the places of the next N", "series": ["Mo clusters on TiN(111), with a full layer of F in the places of the next N, by the number of atoms", "Clusters of 4 atoms on TiN(111), with a full layer of F in the places of the next N, by the metal", "Clusters of 4 Mo atoms, by the substrate"], "slab": "The slab was cut from the bulk crystal, with 7 atomic layers, of which 4 are Ti. The lowest 3 are held at the bulk's places. A held layer of O covers its back. Its cell has 108 atoms. The full, ordered layer is an idealised ending.", "method": "Plane-wave PAW DFT, with a dipole correction, a 3×3 k-mesh and 0.15 eV of Gaussian smearing, from which the energies are extrapolated to none. r²SCAN+rVV10 (cutoff 570 eV) chose the structures. RPBE (510 eV) and PBEsol (510 eV) relaxed those again wherever they give a value, with no wider search. All are on r²SCAN+rVV10's lattice. In the DFT code each final energy had a search for lower electronic states with collinear spins, which doesn't try every magnetic order. There is no spin–orbit, zero-point or thermal term, and no vibrations were calculated. The free atom is in each method's lowest state, which needn't be the real atom's.", "search": "The learned potentials PET-MAD-S v1.6.0 and PET-OMat-S v1.0.0 (with D3) and a third one relaxed 442 random, grown and altered starts, and any that split or came within 4.3 Å of its periodic image was dropped. r²SCAN+rVV10 at 450 eV on a 2×2 k-mesh shifted off Γ began to relax 15 of their low structures, and went on with 8, of which 4 had the full settings. A potential also chose some of the relaxations' steps, but every structure here ends on DFT's own forces (at most 0.06 eV/Å, or 0.08 in the other relaxed methods).", "definitions": "A cluster is heaped if an atom sits on top of others, or stands over 1.2 Å above one and clearly further from the slab, so an upright one counts. Any other is called flat, and can be tilted, puckered or even three-dimensional. Either may be a saddle. One under which a bond of the slab has parted counts apart, as reacted. Reactions, alloying and defects weren't searched for. But for their difference, the energies are of the lower of flat and heaped, and a positive binding is a gain.", "known_errors": "This method missed our own marks against measurements. In r²SCAN+rVV10, dimers' binding on metals had a median error of 47% (0.09 eV; always guessing the measured median gives 34%), too strong in 6 of 14, with the right sign in 10 of 11 changes over 0.1 eV. Lone atoms' binding, nearly all on metals, had a median error of 26% (0.53 eV; always guessing the measured median gives 15%), too strong in 21 of 26, with the right sign in 48 of 62 changes over 0.1 eV. Whether the flat cluster of six is the lower gave the observed wetting in 50 of 59 pairs, and wrongly said 'wets' in 9 and 'does not wet' in 0, while guessing that metals alone are wetted gets 50. No nitride, silica or passivated face was among these. A search of twice the effort from another seed, on 25 random pairs of this sort, ended over 0.1 eV lower for 8 of 129 structures and as much higher for 1 (by at most 1.2 eV, or 11% of that one's binding against free atoms). It found 6 forms that the first hadn't, and missed 3. With a denser mesh (and a metal one layer thicker) or a wider sheet, the binding per atom of 12 clusters of four against free atoms moved by at most 0.09 eV (2%). Heaped less flat moved by at most 0.11 eV (10% of its mean size), but for one case whose new search missed the lowest heap, by 2.0 eV.", "doubts": ["Some of these results are doubtful; see the notes after them."], "note": "Its flat form's atoms differ in height by 1.2 Å, so that form isn't a level layer.", "energies_eV": {"heaped less flat, for the whole cluster (positive if flat is lower)": {"r²SCAN+rVV10": -0.2}, "binding per atom, against lone adatoms": {"r²SCAN+rVV10": 2.06, "RPBE": 2.39, "PBEsol": 3.23}, "binding of the last atom, against a lone adatom": {"r²SCAN+rVV10": 3.37, "RPBE": 3.53, "PBEsol": 4.59}, "energy per atom over the bulk metal": {"r²SCAN+rVV10": 3.73, "RPBE": 3.25, "PBEsol": 3.83}, "binding per atom, against free atoms": {"r²SCAN+rVV10": 2.25, "RPBE": 2.4, "PBEsol": 3.29}, "binding against two clusters, of 2 and 2 atoms": {"r²SCAN+rVV10": 3.05, "RPBE": 2.32, "PBEsol": 3.6}}, "agreement_on_the_sign": {"binding per atom, against lone adatoms": "all 3 methods agree"}, "changes_of_form": ["In RPBE the flat cluster became heaped.", "In PBEsol the flat cluster became heaped."], "reacted_over_the_lowest_intact_in_r²SCAN+rVV10_eV": -4.46, "structures_in_r²SCAN+rVV10": {"surface_cell_ang": [[10.35, 0.0], [-5.17, 8.96]], "flat": {"shape": "planar", "raised_atoms": 0, "distances_between_neighbours_ang": [2.26, 2.27, 2.29, 2.29, 2.79], "each_atom's_nearest_in_the_slab_ang": ["F 2.21", "F 3.53", "F 2.43", "F 2.39"], "heights_over_the_clean_slab's_highest_atom_but_H_ang": [2.26, 3.45, 2.45, 2.41], "largest_move_of_a_slab_atom_but_H_ang": 0.24, "bader_charge_e": 0.96, "atoms'_Hirshfeld_moments_muB": [-1.5, -1.7, 2.1, 2.1], "moment_of_the_cell_muB": 0.9, "work_function_eV": 3.36, "binding_within_the_cluster_lifted_off_and_frozen_eV": 7.47, "binding_of_that_frozen_cluster_to_the_slab_eV": 1.35, "distance_to_its_periodic_image_ang": 6.9, "atoms_from_its_middle_ang": ["Mo -0.01 1.35 -0.38", "Mo 0.02 -1.17 0.81", "Mo -1.74 -0.09 -0.19", "Mo 1.74 -0.08 -0.23"], "nearest_slab_atoms_ang": ["F -0.08 1.90 -2.52", "F 2.60 0.12 -2.46", "F -2.59 0.17 -2.45", "F -0.03 -1.31 -2.72"]}, "heaped": {"shape": "planar", "raised_atoms": 1, "distances_between_neighbours_ang": [2.17, 2.18, 2.38, 2.38, 2.87, 3.28], "each_atom's_nearest_in_the_slab_ang": ["F 3.80", "F 2.31", "F 2.28", "F 2.20"], "heights_over_the_clean_slab's_highest_atom_but_H_ang": [3.65, 2.39, 2.36, 2.26], "largest_move_of_a_slab_atom_but_H_ang": 0.3, "bader_charge_e": 0.95, "atoms'_Hirshfeld_moments_muB": [-1.5, 1.9, 1.9, -1.4], "moment_of_the_cell_muB": 1.0, "work_function_eV": 3.38, "binding_within_the_cluster_lifted_off_and_frozen_eV": 7.38, "binding_of_that_frozen_cluster_to_the_slab_eV": 1.64, "distance_to_its_periodic_image_ang": 7.6, "atoms_from_its_middle_ang": ["Mo -0.44 -1.00 0.99", "Mo 1.33 -0.99 -0.28", "Mo -1.49 0.70 -0.30", "Mo 0.61 1.28 -0.41"], "nearest_slab_atoms_ang": ["F 0.97 1.97 -2.47", "F -1.90 0.27 -2.51", "F 0.95 -1.38 -2.53"]}, "reacted": {"shape": "planar", "distances_between_neighbours_ang": [2.37, 2.37, 2.39, 2.4, 2.83], "each_atom's_nearest_in_the_slab_ang": ["F 1.89", "F 1.89", "F 2.01", "F 2.08"], "heights_over_the_clean_slab's_highest_atom_but_H_ang": [1.19, 1.19, 0.96, 1.14], "slab_bonds_parted": {"F–Ti": 9}, "largest_move_of_a_slab_atom_but_H_ang": 2.9, "bader_charge_e": 0.45, "atoms'_Hirshfeld_moments_muB": [-0.1, -0.1, 0.0, 0.0], "moment_of_the_cell_muB": -0.5, "work_function_eV": 5.12, "distance_to_its_periodic_image_ang": 6.5, "atoms_from_its_middle_ang": ["Mo 0.01 1.42 0.07", "Mo 0.00 -1.42 0.07", "Mo -1.91 0.00 -0.16", "Mo 1.90 0.00 0.01"], "nearest_slab_atoms_ang": ["F -0.08 2.59 1.55", "F -0.09 -2.59 1.55", "F -3.92 -0.01 -0.10", "F 3.87 0.00 -0.67", "Ti 0.93 0.00 -2.35", "Ti -1.58 1.45 -2.32", "Ti -1.58 -1.45 -2.32", "Ti 0.93 -2.87 -2.30", "Ti 0.93 2.88 -2.30", "Ti -4.12 0.00 -2.15", "Ti 3.49 -1.37 -2.25", "Ti 3.49 1.38 -2.25", "F 0.11 -4.47 -1.17", "F 0.11 4.47 -1.17", "F -2.55 -3.11 -1.18", "F -2.55 3.11 -1.18", "F 2.74 -3.08 -1.16"]}}, "lone_adatom": {"binding_against_the_free_atom_eV": {"r²SCAN+rVV10": 0.2, "RPBE": 0.01, "PBEsol": 0.05}, "in_r²SCAN+rVV10": {"each_atom's_nearest_in_the_slab_ang": ["F 3.28"], "heights_over_the_clean_slab's_highest_atom_but_H_ang": [2.81], "largest_move_of_a_slab_atom_but_H_ang": 0.01, "bader_charge_e": 0.1, "atoms'_Hirshfeld_moments_muB": [5.8], "moment_of_the_cell_muB": 6.0, "work_function_eV": 4.36}}, "free_atom's_unpaired_electrons": {"r²SCAN+rVV10": 6.0, "RPBE": 6.0, "PBEsol": 6.0}, "bulk_metal_cohesive_energy_eV": {"r²SCAN+rVV10": 5.99, "RPBE": 5.65, "PBEsol": 7.12}, "clean_slab_in_r²SCAN+rVV10": {"work_function_eV": 4.28}, "other_runs": "Those of the lone adatom, the clean slab and the other references are in this pair's record of two atoms, and each smaller cluster's in its own.", "notes_on_the_results": {"doubts": ["With 4 Mo a learned potential gave a lower structure that came too near its periodic image, such as an endless chain, so a larger cell may hold a lower and longer shape.", "With 1, 2, 3 and 4 Mo a reacted structure lies lower in r²SCAN+rVV10, so the intact ones that the energies use are only metastable."]}, "run_times": ["relaxations with a learned potential, and not DFT, 5 runs (112 atoms): 1 to 41 s each on one shared H100.", "search for a cluster's structures on the learned potential PET-MAD-S v1.6.0 (112 atoms): 909 s on 8 vCPUs (AMD EPYC).", "search for a cluster's structures on the learned potential PET-OMat-S v1.0.0 (112 atoms): 514 s on 8 vCPUs (AMD EPYC).", "r²SCAN+rVV10 points of a first look at a cluster, in the DFT code, 7 runs (112 atoms): 111 to 370 s each on 16 vCPUs (AMD EPYC, Intel Xeon).", "r²SCAN+rVV10 points of a first look at a cluster (first steps chosen on PET-MAD-S v1.6.0, corrected to them), in the DFT code, 8 runs (112 atoms): 166 to 429 s each on 16 vCPUs (AMD EPYC, Intel Xeon).", "r²SCAN+rVV10 points that relax a cluster, in the DFT code, 2 runs (112 atoms): 306 to 665 s each on 16 vCPUs (Intel Xeon).", "r²SCAN+rVV10 points that relax a cluster (first steps chosen on PET-MAD-S v1.6.0, corrected to them), in the DFT code, 4 runs (112 atoms): 269 to 701 s each on 16 vCPUs (AMD EPYC, Intel Xeon).", "r²SCAN+rVV10 points that relax a cluster, with the search for lower states, in the DFT code, 3 runs (112 atoms): 491 to 1,162 s each on 32 vCPUs (AMD EPYC).", "r²SCAN+rVV10 points that relax a cluster, with the search for lower states (first steps chosen on PET-MAD-S v1.6.0, corrected to them), in the DFT code (112 atoms): 726 s on 32 vCPUs (AMD EPYC).", "RPBE points that relax a cluster, with the search for lower states, in the DFT code (112 atoms): 1,989 s on 32 vCPUs (Intel Xeon).", "PBEsol points that relax a cluster, with the search for lower states, in the DFT code, 2 runs (112 atoms): 1,102 to 1,146 s each on 32 vCPUs (AMD EPYC).", "r²SCAN+rVV10 single points of a cluster lifted off its slab, with the search for lower states, in the DFT code, 2 runs (4 atoms): 179 to 180 s each on 8 vCPUs (AMD EPYC).", "RPBE points that relax a cluster, with the search for lower states (first steps chosen on PET-MAD-S v1.6.0, corrected to them), in the DFT code (112 atoms): 1,077 s on 32 vCPUs (Intel Xeon).", "PBEsol points that relax a cluster, with the search for lower states (first steps chosen on PET-MAD-S v1.6.0, corrected to them), in the DFT code (112 atoms): 1,209 s on 32 vCPUs (Intel Xeon)."]}